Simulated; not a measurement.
{"property": "nucleation of a metal on a surface: a small cluster, flat against heaped", "metal": "Co", "atoms": 5, "substrate": "α-cristobalite SiO₂(101) with 4.9 single silanols per nm²", "series": ["Co clusters on α-cristobalite SiO₂(101) with 4.9 single silanols per nm², by the number of atoms", "Clusters of 5 atoms on α-cristobalite SiO₂(101) with 4.9 single silanols per nm², by the metal", "Clusters of 5 Co atoms, by the substrate"], "slab": "The slab was cut from the bulk crystal, with two sheets of tetrahedra. Its lowest layers are held at the bulk's places, and their cut bonds are capped with H. Its top was annealed with the learned potential PET-MAD-S 1.6, and r²SCAN+rVV10 then chose among several forms. Its cell has 112 atoms.", "method": "Plane-wave PAW DFT, with a dipole correction, a 2×2 k-mesh and 0.03 eV of Gaussian smearing, from which the energies are extrapolated to none. r²SCAN+rVV10 (cutoff 570 eV) chose the structures. PBEsol (510 eV) and rev-vdW-DF2 (510 eV) relaxed those again wherever they give a value, with no wider search. All are on r²SCAN+rVV10's lattice. In the DFT code each final energy had a search for lower electronic states with collinear spins, which doesn't try every magnetic order. There is no spin–orbit, zero-point or thermal term, and no vibrations were calculated. The free atom is in each method's lowest state, which needn't be the real atom's.", "search": "The learned potentials PET-MAD-S v1.6.0 and PET-OMat-S v1.0.0 (with D3) and a third one relaxed 530 random, grown and altered starts, and any that split or came within 4.3 Å of its periodic image was dropped. r²SCAN+rVV10 at 450 eV on a 1×1 k-mesh shifted off Γ began to relax 21 of their low structures, and went on with 9, of which 3 had the full settings. A potential also chose some of the relaxations' steps, but every structure here ends on DFT's own forces (at most 0.06 eV/Å, or 0.08 in the other relaxed methods).", "definitions": "A cluster is heaped if an atom sits on top of others, or stands over 1.2 Å above one and clearly further from the slab, so an upright one counts. Any other is called flat, and can be tilted, puckered or even three-dimensional. Either may be a saddle. One under which a bond of the slab has parted counts apart, as reacted. Reactions, alloying and defects weren't searched for. But for their difference, the energies are of the lower of flat and heaped, and a positive binding is a gain.", "known_errors": "This method missed our own marks against measurements. In r²SCAN+rVV10, dimers' binding on metals had a median error of 47% (0.09 eV; always guessing the measured median gives 34%), too strong in 6 of 14, with the right sign in 10 of 11 changes over 0.1 eV. Lone atoms' binding, nearly all on metals, had a median error of 26% (0.53 eV; always guessing the measured median gives 15%), too strong in 21 of 26, with the right sign in 48 of 62 changes over 0.1 eV. Whether the flat cluster of six is the lower gave the observed wetting in 50 of 59 pairs, and wrongly said 'wets' in 9 and 'does not wet' in 0, while guessing that metals alone are wetted gets 50. No nitride, silica or passivated face was among these. A search of twice the effort from another seed, on 25 random pairs of this sort, ended over 0.1 eV lower for 8 of 129 structures and as much higher for 1 (by at most 1.2 eV, or 11% of that one's binding against free atoms). It found 6 forms that the first hadn't, and missed 3. With a denser mesh (and a metal one layer thicker) or a wider sheet, the binding per atom of 12 clusters of four against free atoms moved by at most 0.09 eV (2%). Heaped less flat moved by at most 0.11 eV (10% of its mean size), but for one case whose new search missed the lowest heap, by 2.0 eV.", "doubts": ["Some of these results are doubtful; see the notes after them."], "note": "Its flat form's atoms differ in height by 1.0 Å, so that form isn't a level layer.", "energies_eV": {"heaped less flat, for the whole cluster (positive if flat is lower)": {"r²SCAN+rVV10": -0.75, "rev-vdW-DF2": -0.99}, "binding per atom, against lone adatoms": {"r²SCAN+rVV10": 1.59, "PBEsol": 2.34, "rev-vdW-DF2": 2.04}, "binding of the last atom, against a lone adatom": {"r²SCAN+rVV10": 2.34, "PBEsol": 3.04, "rev-vdW-DF2": 2.63}, "energy per atom over the bulk metal": {"r²SCAN+rVV10": 2.47, "PBEsol": 2.68, "rev-vdW-DF2": 2.48}, "binding per atom, against free atoms": {"r²SCAN+rVV10": 2.43, "PBEsol": 3.14, "rev-vdW-DF2": 2.69}, "binding against two clusters, of 3 and 2 atoms": {"r²SCAN+rVV10": 3.03, "PBEsol": 3.32, "rev-vdW-DF2": 2.95}}, "agreement_on_the_sign": {"heaped less flat, for the whole cluster (positive if flat is lower)": "all 2 methods agree", "binding per atom, against lone adatoms": "all 3 methods agree"}, "changes_of_form": ["In PBEsol the flat cluster became heaped."], "reacted_over_the_lowest_intact_in_r²SCAN+rVV10_eV": -0.26, "structures_in_r²SCAN+rVV10": {"surface_cell_ang": [[12.86, 0.0], [-2.05, 12.69]], "flat": {"shape": "three-dimensional", "raised_atoms": 0, "distances_between_neighbours_ang": [2.21, 2.23, 2.24, 2.37, 2.37, 2.38, 2.39], "each_atom's_nearest_in_the_slab_ang": ["O 2.13", "H 2.61", "O 2.45, O 2.46", "O 2.12, H 2.40", "H 2.35"], "heights_over_the_clean_slab's_highest_atom_but_H_ang": [1.06, 1.41, 1.06, 1.13, 2.04], "largest_move_of_a_slab_atom_but_H_ang": 1.42, "bader_charge_e": 0.23, "atoms'_Hirshfeld_moments_muB": [2.2, 2.4, 2.2, 2.1, 2.0], "moment_of_the_cell_muB": 11.0, "highest_filled_and_lowest_empty_level_on_the_mesh_from_the_vacuum_eV": [-3.65, -2.6], "binding_within_the_cluster_lifted_off_and_frozen_eV": 9.66, "binding_of_that_frozen_cluster_to_the_slab_eV": 1.73, "distance_to_its_periodic_image_ang": 9.1, "atoms_from_its_middle_ang": ["Co -1.00 1.33 -0.28", "Co 0.64 -2.13 0.07", "Co -1.44 -1.03 -0.28", "Co 1.31 1.85 -0.21", "Co 0.49 -0.02 0.70"], "nearest_slab_atoms_ang": ["O 2.35 3.43 -1.17", "O -1.47 2.97 -1.54", "H 2.17 -0.27 -0.92", "O -1.67 -1.32 -2.70", "O -3.05 -2.69 -1.12", "H 2.95 3.84 -0.54", "H -1.41 3.88 -1.20", "O 2.72 -0.22 -1.77", "Si -2.99 -2.26 -2.69", "H -3.90 -2.93 -0.74", "Si -1.94 2.77 -3.11", "O -1.98 1.20 -3.45"]}, "heaped": {"shape": "three-dimensional", "raised_atoms": 2, "distances_between_neighbours_ang": [2.26, 2.27, 2.27, 2.29, 2.32, 2.33, 2.36, 2.37, 2.43], "each_atom's_nearest_in_the_slab_ang": ["O 2.05, H 2.16", "H 3.45", "H 2.58", "H 2.45", "O 2.03"], "heights_over_the_clean_slab's_highest_atom_but_H_ang": [1.16, 3.19, 2.96, 2.0, 1.17], "largest_move_of_a_slab_atom_but_H_ang": 0.37, "bader_charge_e": 0.13, "atoms'_Hirshfeld_moments_muB": [1.9, 2.4, 2.4, 2.2, 2.1], "moment_of_the_cell_muB": 11.0, "highest_filled_and_lowest_empty_level_on_the_mesh_from_the_vacuum_eV": [-3.73, -2.99], "binding_within_the_cluster_lifted_off_and_frozen_eV": 10.55, "binding_of_that_frozen_cluster_to_the_slab_eV": 1.58, "distance_to_its_periodic_image_ang": 10.3, "atoms_from_its_middle_ang": ["Co 0.30 0.87 -0.94", "Co 0.86 0.02 1.09", "Co -1.14 1.26 0.86", "Co -1.03 -0.80 -0.10", "Co 1.01 -1.34 -0.92"], "nearest_slab_atoms_ang": ["O 2.28 -2.11 -2.31", "O 1.79 1.83 -1.97", "H -1.74 0.97 -1.63", "H 2.56 1.67 -1.41", "O -1.67 1.46 -2.51", "H 3.23 -2.00 -2.10", "Si 1.93 -2.57 -3.86"]}, "reacted": {"shape": "three-dimensional", "distances_between_neighbours_ang": [2.21, 2.22, 2.26, 2.31, 2.35, 2.35, 2.44, 2.49, 2.63], "each_atom's_nearest_in_the_slab_ang": ["O 1.84", "O 2.07", "O 2.27", "O 2.23, Si 2.48", "Si 4.03"], "heights_over_the_clean_slab's_highest_atom_but_H_ang": [-0.01, 0.64, 0.41, 1.41, 2.25], "slab_bonds_parted": {"O–Si": 1}, "largest_move_of_a_slab_atom_but_H_ang": 1.23, "bader_charge_e": 0.93, "atoms'_Hirshfeld_moments_muB": [1.9, 2.1, 2.1, 2.3, 2.4], "moment_of_the_cell_muB": 11.0, "highest_filled_and_lowest_empty_level_on_the_mesh_from_the_vacuum_eV": [-3.98, -3.1], "distance_to_its_periodic_image_ang": 9.6, "atoms_from_its_middle_ang": ["Co 0.81 -0.56 -0.95", "Co 0.68 1.78 -0.30", "Co -1.23 0.43 -0.53", "Co -0.33 -1.83 0.47", "Co 0.07 0.18 1.31"], "nearest_slab_atoms_ang": ["O 2.30 -0.58 -2.03", "O 1.82 3.18 -1.30", "O -1.22 -3.26 -0.99", "Si -0.48 -2.07 -2.00", "O -3.46 0.65 -0.91", "H 2.72 3.40 -0.98", "O -1.74 -1.22 -2.63", "O -2.21 2.27 -2.29", "H -3.93 -0.19 -0.81", "H -0.93 -4.18 -1.08", "Si 1.71 2.88 -2.95", "O 0.16 2.58 -3.26", "Si -3.57 1.41 -2.38", "Si 2.62 0.05 -3.45", "H -3.06 -2.92 -0.95", "H 4.13 -0.05 -1.13"]}}, "lone_adatom": {"binding_against_the_free_atom_eV": {"r²SCAN+rVV10": 0.84, "PBEsol": 0.81, "rev-vdW-DF2": 0.65}, "in_r²SCAN+rVV10": {"each_atom's_nearest_in_the_slab_ang": ["O 2.04"], "heights_over_the_clean_slab's_highest_atom_but_H_ang": [0.94], "largest_move_of_a_slab_atom_but_H_ang": 0.46, "bader_charge_e": 0.12, "atoms'_Hirshfeld_moments_muB": [2.8], "moment_of_the_cell_muB": 3.0, "highest_filled_and_lowest_empty_level_on_the_mesh_from_the_vacuum_eV": [-4.69, -2.92]}}, "free_atom's_unpaired_electrons": {"r²SCAN+rVV10": 3.0, "PBEsol": 3.0, "rev-vdW-DF2": 3.0, "HSE06+D3(BJ)": 3.0}, "bulk_metal_cohesive_energy_eV": {"r²SCAN+rVV10": 4.89, "PBEsol": 5.82, "rev-vdW-DF2": 5.17}, "fcc_Co_over_the_hcp_that_is_the_reference_eV": {"r²SCAN+rVV10": -0.04, "PBEsol": 0.02, "rev-vdW-DF2": 0.02}, "clean_slab_in_r²SCAN+rVV10": {"band_edges_from_the_vacuum_on_a_2x2_mesh_through_Gamma_eV": [-8.31, -1.59]}, "other_runs": "Those of the lone adatom, the clean slab and the other references are in this pair's record of two atoms, and each smaller cluster's in its own.", "notes_on_the_results": {"doubts": ["Under the flat cluster of 4, a slab atom over 4.5 Å away moved by 1.0 Å, so its energy may include a change of the surface itself.", "Under the flat cluster, a slab atom over 4.5 Å away moved by 1.5 Å, so its energy may include a change of the surface itself.", "With 3, 4 and 5 Co a reacted structure lies lower in r²SCAN+rVV10, so the intact ones that the energies use are only metastable.", "The program questioned the state or energy of the lone adatom in HSE06+D3(BJ) (dispersion_reference_change) and the heaped cluster of 4 in HSE06+D3(BJ) (lost_charge_order)."]}, "run_times": ["relaxations with a learned potential, and not DFT, 4 runs (117 atoms): 1 to 31 s each on one shared H100.", "search for a cluster's structures on the learned potential PET-MAD-S v1.6.0 (117 atoms): 2,314 s on 8 vCPUs (AMD EPYC).", "search for a cluster's structures on the learned potential PET-OMat-S v1.0.0 (117 atoms): 1,290 s on 8 vCPUs (AMD EPYC).", "r²SCAN+rVV10 points of a first look at a cluster (first steps chosen on PET-MAD-S v1.6.0, corrected to them), in the DFT code, 8 runs (117 atoms): 167 to 444 s each on 8 vCPUs (AMD EPYC, Intel Xeon).", "r²SCAN+rVV10 points of a first look at a cluster (first steps chosen on PET-OMat-S v1.0.0, corrected to them), in the DFT code, 6 runs (117 atoms): 206 to 318 s each on 8 vCPUs (AMD EPYC).", "r²SCAN+rVV10 points of a first look at a cluster, in the DFT code, 7 runs (117 atoms): 164 to 256 s each on 8 vCPUs (AMD EPYC).", "r²SCAN+rVV10 points that relax a cluster (first steps chosen on PET-MAD-S v1.6.0, corrected to them), in the DFT code, 4 runs (117 atoms): 427 to 1,071 s each on 8 vCPUs (AMD EPYC, Intel Xeon).", "r²SCAN+rVV10 points that relax a cluster (first steps chosen on PET-OMat-S v1.0.0, corrected to them), in the DFT code (117 atoms): 845 s on 8 vCPUs (AMD EPYC).", "r²SCAN+rVV10 points that relax a cluster, in the DFT code, 4 runs (117 atoms): 315 to 926 s each on 8 vCPUs (AMD EPYC).", "r²SCAN+rVV10 points that relax a cluster, with the search for lower states (first steps chosen on PET-OMat-S v1.0.0, corrected to them), in the DFT code (117 atoms): 1,277 s on 16 vCPUs (AMD EPYC).", "r²SCAN+rVV10 points that relax a cluster, with the search for lower states, in the DFT code (117 atoms): 798 s on 16 vCPUs (AMD EPYC).", "r²SCAN+rVV10 points that relax a cluster, with the search for lower states (first steps chosen on PET-MAD-S v1.6.0, corrected to them), in the DFT code (117 atoms): 1,349 s on 16 vCPUs (AMD EPYC).", "PBEsol points that relax a cluster, with the search for lower states (first steps chosen on PET-OMat-S v1.0.0, corrected to them), in the DFT code (117 atoms): 341 s on 16 vCPUs (AMD EPYC).", "rev-vdW-DF2 points that relax a cluster, with the search for lower states (first steps chosen on PET-OMat-S v1.0.0, corrected to them), in the DFT code (117 atoms): 340 s on 16 vCPUs (AMD EPYC).", "r²SCAN+rVV10 single points of a cluster lifted off its slab, with the search for lower states, in the DFT code, 2 runs (5 atoms): 465 to 1,288 s each on 8 vCPUs (AMD EPYC, Intel Xeon).", "PBEsol points that relax a cluster, with the search for lower states, in the DFT code (117 atoms): 458 s on 16 vCPUs (AMD EPYC).", "rev-vdW-DF2 points that relax a cluster, with the search for lower states, in the DFT code (117 atoms): 628 s on 16 vCPUs (AMD EPYC)."]}